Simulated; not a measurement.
{"formula": "Zn2AlCr3S8", "space_group": "R-3m", "property": "magnetic ground state among collinear orders", "method": {"name": "r²SCAN", "program": "dft", "known_error": "On insulators without a U in our tests, it told rightly whether a magnet has a net moment or is an antiferromagnet in 124 of 135, missed measured ordered moments by 0.4 μB on average, and gave an order to 9 of 22 that really have none. Its competing phases and elements may have used one too. Put on one zero, their energies agreed within 0.13 meV per atom in nine of ten, but about one magnetic run in fifty ended in another state."}, "notes": ["The moments are spins alone, and a site's is that within a sphere whose radius is about 0.4 of its atom's shortest bond.", "A label such as S1 counts that element's sites, in the structure's order."], "caution": "Some of these results are doubtful; see the notes after them.", "structure": {"cell": {"a": 7.076, "c": 17.315}, "sites": [["Zn", "6c", 0, 0, 0.3756], ["Al", "3a", 0, 0, 0], ["Cr", "9d", 0.5, 0, 0.5], ["S", "6c", 0, 0, 0.2407], ["S", "18h", 0.1538, 0.8462, 0.0863]], "relaxed_in": "r²SCAN", "starting_structure": "a guess, made by putting other elements into another crystal's structure, and relaxing or resizing it with learned potentials"}, "values": {"magnetic_order": "antiferromagnetic", "kind_of_order_is_decided_in_this_method": true, "net_moment_μB_per_formula_unit": 0.0, "site_moments_μB": {"Cr": [2.75, -2.75], "S1": [0.06, -0.06], "S2": [0.05, -0.05]}, "list_of_orders": [{"order": "the ground state's order (spins opposed in none of the Cr–Cr pairs at 3.54 Å and half at 6.13 Å)", "energy_meV_per_magnetic_atom": -7.3}, {"order": "parallel spins", "energy_meV_per_magnetic_atom": 0}, {"order": "spins opposed in 1/3 of the Cr–Cr pairs at 3.54 Å and half at 6.13 Å", "energy_meV_per_magnetic_atom": 3.1}, {"order": "spins opposed in 2/3 of the Cr–Cr pairs at 3.54 Å and half at 6.13 Å", "energy_meV_per_magnetic_atom": 12.6}]}, "ground_state": {"method": "r²SCAN", "program": "dft", "energy_above_hull_meV_per_atom": 0}, "notes_on_the_results": {"notes": ["By their coarse meshes of k-points, the list's energies can be several meV off.", "Spins are parallel out to 3.54 Å, and opposed in half of the Cr–Cr pairs at 6.13 Å and in half at 7.07 Å. The spins form alternating (001) layers, 5.8 Å apart.", "This is the lowest state found from eight collinear starts. The list's distances and energies, per Cr, are from rougher runs with fewer k-points, on the structure relaxed from parallel spins. With the full k-points, and relaxed only where that promised a gain, this state lies 7.1 meV per Cr below parallel spins. Relaxing this order promised next to no gain, so its structure is the one to which the parallel start relaxed. The list leaves out further states, from +12.6 up.", "Without a U, the gap in r²SCAN of a compound with moments on an open d shell can be several times too narrow."]}}